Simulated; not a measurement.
{"property": "nucleation of a metal on a surface: a small cluster, flat against heaped", "metal": "Cu", "atoms": 5, "substrate": "fluorinated α-Al₂O₃(0001), with 15.3 bridging F per nm²", "series": ["Cu clusters on fluorinated α-Al₂O₃(0001), with 15.3 bridging F per nm², by the number of atoms", "Clusters of 5 atoms on fluorinated α-Al₂O₃(0001), with 15.3 bridging F per nm², by the metal", "Clusters of 5 Cu atoms, by the substrate"], "slab": "The slab was cut from the bulk crystal, with 4 Al–O₃–Al layers, of which the lowest is held. Each outer Al and its three O were replaced by three F. Its back has the same ending, which is held too. Its cell has 126 atoms.", "method": "Plane-wave PAW DFT, with a dipole correction, a 2×2 k-mesh and 0.03 eV of Gaussian smearing, from which the energies are extrapolated to none. r²SCAN+rVV10 (cutoff 570 eV) chose the structures. PBEsol (510 eV) and rev-vdW-DF2 (510 eV) relaxed those again wherever they give a value, with no wider search. All are on r²SCAN+rVV10's lattice. In the DFT code each final energy had a search for lower electronic states with collinear spins, which doesn't try every magnetic order. There is no spin–orbit, zero-point or thermal term, and no vibrations were calculated. The free atom is in each method's lowest state, which needn't be the real atom's.", "search": "The learned potentials PET-MAD-S v1.6.0 and PET-OMat-S v1.0.0 (with D3) and a third one relaxed 486 random, grown and altered starts, and any that split or came within 4.3 Å of its periodic image was dropped. r²SCAN+rVV10 at 450 eV on a 1×1 k-mesh shifted off Γ began to relax 16 of their low structures, and went on with 8, of which 4 had the full settings. A potential also chose some of the relaxations' steps, but every structure here ends on DFT's own forces (at most 0.06 eV/Å, or 0.08 in the other relaxed methods).", "definitions": "A cluster is heaped if an atom sits on top of others, or stands over 1.2 Å above one and clearly further from the slab, so an upright one counts. Any other is called flat, and can be tilted, puckered or even three-dimensional. Either may be a saddle. One under which a bond of the slab has parted counts apart, as reacted. Reactions, alloying and defects weren't searched for. But for their difference, the energies are of the lower of flat and heaped, and a positive binding is a gain.", "known_errors": "This method missed our own marks against measurements. In r²SCAN+rVV10, dimers' binding on metals had a median error of 47% (0.09 eV; always guessing the measured median gives 34%), too strong in 6 of 14, with the right sign in 10 of 11 changes over 0.1 eV. Lone atoms' binding, nearly all on metals, had a median error of 26% (0.53 eV; always guessing the measured median gives 15%), too strong in 21 of 26, with the right sign in 48 of 62 changes over 0.1 eV. Whether the flat cluster of six is the lower gave the observed wetting in 50 of 59 pairs, and wrongly said 'wets' in 9 and 'does not wet' in 0, while guessing that metals alone are wetted gets 50. No nitride, silica or passivated face was among these. A search of twice the effort from another seed, on 25 random pairs of this sort, ended over 0.1 eV lower for 8 of 129 structures and as much higher for 1 (by at most 1.2 eV, or 11% of that one's binding against free atoms). It found 6 forms that the first hadn't, and missed 3. With a denser mesh (and a metal one layer thicker) or a wider sheet, the binding per atom of 12 clusters of four against free atoms moved by at most 0.09 eV (2%). Heaped less flat moved by at most 0.11 eV (10% of its mean size), but for one case whose new search missed the lowest heap, by 2.0 eV.", "doubts": ["Some of these results are doubtful; see the notes after them."], "energies_eV": {"heaped less flat, for the whole cluster (positive if flat is lower)": {"r²SCAN+rVV10": -0.05, "PBEsol": -0.07, "rev-vdW-DF2": 0.18}, "binding per atom, against lone adatoms": {"r²SCAN+rVV10": 1.83, "PBEsol": 1.93, "rev-vdW-DF2": 1.65}, "binding of the last atom, against a lone adatom": {"r²SCAN+rVV10": 2.39, "PBEsol": 2.49, "rev-vdW-DF2": 2.12}, "energy per atom over the bulk metal": {"r²SCAN+rVV10": 2.16, "PBEsol": 2.12, "rev-vdW-DF2": 1.84}, "binding per atom, against free atoms": {"r²SCAN+rVV10": 1.97, "PBEsol": 1.95, "rev-vdW-DF2": 1.76}, "binding against two clusters, of 3 and 2 atoms": {"r²SCAN+rVV10": 2.69, "PBEsol": 2.8, "rev-vdW-DF2": 2.43}}, "agreement_on_the_sign": {"heaped less flat, for the whole cluster (positive if flat is lower)": "the methods disagree", "binding per atom, against lone adatoms": "all 3 methods agree"}, "structures_in_r²SCAN+rVV10": {"surface_cell_ang": [[12.58, 0.0], [-6.29, 10.89]], "flat": {"shape": "planar", "raised_atoms": 0, "distances_between_neighbours_ang": [2.29, 2.29, 2.31, 2.31, 2.34, 2.34, 2.35], "each_atom's_nearest_in_the_slab_ang": ["F 2.98", "F 3.41", "F 3.20", "F 2.86", "F 3.33"], "heights_over_the_clean_slab's_highest_atom_but_H_ang": [2.96, 3.17, 3.02, 2.66, 3.0], "largest_move_of_a_slab_atom_but_H_ang": 0.02, "bader_charge_e": 0.1, "atoms'_Hirshfeld_moments_muB": [0.2, 0.2, 0.2, 0.1, 0.1], "moment_of_the_cell_muB": 1.0, "highest_filled_and_lowest_empty_level_on_the_mesh_from_the_vacuum_eV": [-4.56, -3.78], "binding_within_the_cluster_lifted_off_and_frozen_eV": 9.31, "binding_of_that_frozen_cluster_to_the_slab_eV": 0.49, "distance_to_its_periodic_image_ang": 8.1, "atoms_from_its_middle_ang": ["Cu -0.15 -0.80 -0.01", "Cu 1.36 0.98 0.20", "Cu -0.94 1.40 0.06", "Cu -2.38 -0.37 -0.30", "Cu 2.11 -1.20 0.04"], "nearest_slab_atoms_ang": ["F -3.03 -1.19 -2.96", "F 0.00 -0.70 -2.98", "F -1.92 1.69 -2.97", "F 2.57 0.13 -2.97"]}, "heaped": {"shape": "three-dimensional", "raised_atoms": 4, "distances_between_neighbours_ang": [2.28, 2.3, 2.36, 2.36, 2.36, 2.36, 2.38, 2.38, 2.44], "each_atom's_nearest_in_the_slab_ang": ["F 3.65", "F 3.43", "F 4.21", "F 3.47", "F 2.12"], "heights_over_the_clean_slab's_highest_atom_but_H_ang": [3.51, 3.26, 4.23, 3.41, 2.03], "largest_move_of_a_slab_atom_but_H_ang": 0.04, "bader_charge_e": 0.06, "atoms'_Hirshfeld_moments_muB": [-0.4, -0.1, -0.3, -0.1, -0.1], "moment_of_the_cell_muB": -1.0, "highest_filled_and_lowest_empty_level_on_the_mesh_from_the_vacuum_eV": [-4.19, -3.4], "binding_within_the_cluster_lifted_off_and_frozen_eV": 9.21, "binding_of_that_frozen_cluster_to_the_slab_eV": 0.65, "distance_to_its_periodic_image_ang": 9.2, "atoms_from_its_middle_ang": ["Cu 0.57 -1.22 0.22", "Cu -1.75 -0.84 -0.03", "Cu -0.45 0.87 0.94", "Cu 1.76 0.80 0.12", "Cu -0.13 0.39 -1.26"], "nearest_slab_atoms_ang": ["F -0.43 1.02 -3.27", "F 2.06 1.27 -3.31", "F 1.51 -1.36 -3.30", "F -1.52 -1.84 -3.30"]}}, "lone_adatom": {"binding_against_the_free_atom_eV": {"r²SCAN+rVV10": 0.14, "PBEsol": 0.02, "rev-vdW-DF2": 0.1}, "in_r²SCAN+rVV10": {"each_atom's_nearest_in_the_slab_ang": ["F 3.04, F 3.04, F 3.05"], "heights_over_the_clean_slab's_highest_atom_but_H_ang": [2.47], "largest_move_of_a_slab_atom_but_H_ang": 0.0, "bader_charge_e": 0.05, "atoms'_Hirshfeld_moments_muB": [0.9], "moment_of_the_cell_muB": 1.0, "highest_filled_and_lowest_empty_level_on_the_mesh_from_the_vacuum_eV": [-4.87, -3.47]}}, "free_atom's_unpaired_electrons": {"r²SCAN+rVV10": 1.0, "PBEsol": 1.0, "rev-vdW-DF2": 1.0, "HSE06+D3(BJ)": 1.0}, "bulk_metal_cohesive_energy_eV": {"r²SCAN+rVV10": 4.14, "PBEsol": 4.08, "rev-vdW-DF2": 3.6}, "clean_slab_in_r²SCAN+rVV10": {"band_edges_from_the_vacuum_on_a_3x3_mesh_through_Gamma_eV": [-9.32, -1.61]}, "other_runs": "Those of the lone adatom, the clean slab and the other references are in this pair's record of two atoms, and each smaller cluster's in its own.", "notes_on_the_results": {"doubts": ["The program questioned the state or energy of the flat cluster in r²SCAN+rVV10 (unconfirmed_state) and the flat cluster in PBEsol (unconfirmed_state)."]}, "run_times": ["relaxations with a learned potential, and not DFT, 5 runs (131 atoms): 1 to 37 s each on one shared H100.", "search for a cluster's structures on the learned potential PET-MAD-S v1.6.0 (131 atoms): 931 s on 8 vCPUs (AMD EPYC).", "search for a cluster's structures on the learned potential PET-OMat-S v1.0.0 (131 atoms): 755 s on 8 vCPUs (AMD EPYC).", "r²SCAN+rVV10 points of a first look at a cluster, in the DFT code, 5 runs (131 atoms): 126 to 223 s each on 8 vCPUs (AMD EPYC 9755).", "r²SCAN+rVV10 points of a first look at a cluster (first steps chosen on PET-MAD-S v1.6.0, corrected to them), in the DFT code, 4 runs (131 atoms): 182 to 304 s each on 8 vCPUs (AMD EPYC 9755).", "r²SCAN+rVV10 points of a first look at a cluster (first steps chosen on PET-OMat-S v1.0.0, corrected to them), in the DFT code, 7 runs (131 atoms): 175 to 260 s each on 8 vCPUs (AMD EPYC 9755).", "r²SCAN+rVV10 points that relax a cluster, in the DFT code, 4 runs (131 atoms): 239 to 427 s each on 8 vCPUs (AMD EPYC 9755, Intel Xeon).", "r²SCAN+rVV10 points that relax a cluster (first steps chosen on PET-OMat-S v1.0.0, corrected to them), in the DFT code, 4 runs (131 atoms): 103 to 341 s each on 8 vCPUs (AMD EPYC 9755).", "r²SCAN+rVV10 points that relax a cluster, with the search for lower states, in the DFT code, 3 runs (131 atoms): 779 to 1,787 s each on 16 vCPUs (AMD EPYC 9755, Intel Xeon).", "r²SCAN+rVV10 points that relax a cluster, with the search for lower states (first steps chosen on PET-OMat-S v1.0.0, corrected to them), in the DFT code (131 atoms): 443 s on 16 vCPUs (AMD EPYC).", "PBEsol points that relax a cluster, with the search for lower states, in the DFT code, 2 runs (131 atoms): 249 to 375 s each on 16 vCPUs (AMD EPYC).", "rev-vdW-DF2 points that relax a cluster, with the search for lower states, in the DFT code, 2 runs (131 atoms): 340 to 989 s each on 16 vCPUs (AMD EPYC, Intel Xeon).", "r²SCAN+rVV10 single points of a cluster lifted off its slab, with the search for lower states, in the DFT code, 2 runs (5 atoms): 173 to 221 s each on 8 vCPUs (AMD EPYC 9755, Intel Xeon)."]}